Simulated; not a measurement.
{"formula": "TiTe2", "space_group": "R-3m", "property": "lattice thermal conductivity", "of": {"temperature_K": 300}, "method": {"name": "harmonic phonons by finite displacements in r²SCAN+rVV10", "program": "Our DFT code for the forces and phonopy 4.13 for the interpolation, with our own scripts for the force constants and sums", "known_error": "In our tests of r²SCAN, 11 of 136 crystals with a measured structure had an imaginary mode, and in 7 crystals whose lowest mode was at 20i to 73i cm⁻¹, VASP's lay within 9 cm⁻¹ of it."}, "notes": ["The electrons are smeared by 0.15 eV, which weakens any anomaly that comes from the Fermi surface.", "In a metal an imaginary mode can depend on the functional: in our test on a compound without moments, one of about 70i cm⁻¹ in r²SCAN was a real 75 in PBEsol.", "The k-points can move a metal's low modes far: in our tests a denser mesh raised one by half in one metal, and made a large imaginary one real in another.", "Wavevectors q are in the reciprocal axes of the conventional cell.", "The values leave out spin–orbit coupling."], "caution": "The crystal's structure or ground state is in some doubt; see the notes after the results.", "structure": {"cell": {"a": 3.765, "c": 22.284}, "sites": [["Ti", "3a", 0, 0, 0], ["Te", "6c", 0, 0, 0.4101]], "relaxed_in": "r²SCAN+rVV10", "starting_structure": "a guess, made by putting other elements into another crystal's structure, and relaxing or resizing it with learned potentials"}, "values": {"conductivity_W_per_m_K": null}, "ground_state": {"method": "r²SCAN+rVV10", "program": "our DFT code", "energy_above_hull_meV_per_atom": 39, "magnetic_order": "none"}, "notes_on_the_results": {"notes": ["No conductivity was calculated, since the Boltzmann equation needs every phonon to be real.", "There are imaginary modes at 1 of the 4 wavevectors that were calculated. The lowest calculated mode is 15i cm⁻¹ at q = (0, 0, 3/2). It has 84% of its kinetic energy on Te and 16% on Ti, and moves the atoms mostly perpendicular to c. So the crystal, as calculated, would probably distort at 0 K, unless zero-point motion prevents it. Heat can make such a structure stable, which harmonic phonons can't show.", "The remaining notes are on the crystal's structure and ground state.", "The crystal's relaxation moved far from the starting structure.", "The crystal lies 39 meV per atom above another structure of this formula, in space group P-3m1."]}, "run_times": {"this_property": ["Our DFT code, r²SCAN+rVV10 single point, 2 runs (3 atoms): 23 s (3,200 k-points) and 26 s (1,936 k-points) on 4 vCPUs (AMD EPYC).", "Our DFT code, r²SCAN+rVV10 single point, 17 runs: from 21 s (3 atoms, 1,936 k-points) to 62 s (6 atoms, 1,600 k-points) on 16 vCPUs (AMD EPYC), summing to 12 min.", "phonopy, phonon spectrum and thermal properties from given force constants (3 atoms): 2 s on 4 vCPUs (AMD EPYC).", "phonopy, phonon density of states from given force constants (3 atoms): 2 s on 4 vCPUs (AMD EPYC).", "Together these used 3.2 vCPU-hours."]}}